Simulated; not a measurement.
{"series": "Adsorption of the compounds SiX4 on fluorinated monoclinic ZrO₂(-111), with 18.0 F per nm², beyond DFT", "what_changes": "the ligands", "about": "These values are gathered from the members' own records, and the series may have further members that aren't given here. A pair of members is compared in the methods that have both. The methods disagree on it if two put it in opposite orders, each by more than any stated margin, and it's otherwise too close to tell if one is within that margin. Signs are counted likewise. A percentage is null where the mean size is within the margin. Agreement between methods doesn't show that they're right.", "quantities": [{"quantity": "adsorption energy, in eV", "methods_and_checks": ["Plane-wave PAW DFT, with one adsorbate in a periodic slab's cell. A learned potential proposed the poses, r²SCAN+rVV10 relaxed the best, and the other functionals took its lowest structure, which they relaxed again on metals and left as it was elsewhere, so another form may be lower in them. Each value is for the lowest structure found in which the adsorbate stays whole, counted from the clean slab and the free adsorbate, and is negative for binding. A member that reacted in every start, or in effect in its lowest structure, is missing. Reactions weren't searched for and no barrier was calculated, so a member with no remark on a lower product may be only metastable too. Members can also differ in their cell, as each one's coverage shows, and unlike surfaces in their slab's thickness and in how fully they're ended. The methods beyond DFT are single points on r²SCAN+rVV10's structures. The RPA takes the whole slab and PBEsol's orbitals, and rSE adds renormalised single excitations. A CCSD(T)-corrected value is RPA+rSE's on the slab, or failing that r²SCAN+rVV10's, plus CCSD(T)'s difference from it on a capped cluster."], "members": [{"member": "SiH4", "note": "0.8 per nm²; H partly bonded to the surface's Zr at 2.45 Å; counted from a metastable form of the clean slab; in r²SCAN+rVV10 its class is unchecked against measurements; in RPA+rSE its class is unchecked against measurements", "RPA+rSE": -0.31, "RPA": -0.22, "r²SCAN+rVV10": -0.31, "rev-vdW-DF2": -0.23, "RPBE-D3": -0.18, "HSE06-D3": -0.38, "ωB97M-V": -0.34}, {"member": "SiCl4", "note": "0.8 per nm²; no bond to the surface; counted from a metastable form of the clean slab; in r²SCAN+rVV10 its class is unchecked against measurements; in RPA+rSE its class is unchecked against measurements", "RPA+rSE": -0.43, "RPA": -0.34, "r²SCAN+rVV10": -0.46, "rev-vdW-DF2": -0.35, "RPBE-D3": -0.37, "HSE06-D3": -0.59, "ωB97M-V": -0.5}], "agreement": {"margin": 0.05, "all methods": {"on_each_member's_sign": {"agree": 2, "disagree": 0}, "on_each_pair's_order": {"agree": 1, "disagree": 0}}, "RPA against RPA+rSE": {"on_each_member's_sign": {"agree": 2, "disagree": 0}, "on_each_pair's_order": {"agree": 1, "disagree": 0}, "mean_difference": 0.09, "mean_absolute_difference_as_percent_of_the_mean_size": 24.3, "mean_absolute_difference_in_changes_between_members_as_percent_of_their_mean_size": 0.0}, "r²SCAN+rVV10 against RPA+rSE": {"on_each_member's_sign": {"agree": 2, "disagree": 0}, "on_each_pair's_order": {"agree": 1, "disagree": 0}, "mean_difference": -0.015, "mean_absolute_difference_as_percent_of_the_mean_size": 4.1, "mean_absolute_difference_in_changes_between_members_as_percent_of_their_mean_size": 25.0}, "rev-vdW-DF2 against RPA+rSE": {"on_each_member's_sign": {"agree": 2, "disagree": 0}, "on_each_pair's_order": {"agree": 1, "disagree": 0}, "mean_difference": 0.08, "mean_absolute_difference_as_percent_of_the_mean_size": 21.6, "mean_absolute_difference_in_changes_between_members_as_percent_of_their_mean_size": 0.0}, "RPBE-D3 against RPA+rSE": {"on_each_member's_sign": {"agree": 2, "disagree": 0}, "on_each_pair's_order": {"agree": 1, "disagree": 0}, "mean_difference": 0.095, "mean_absolute_difference_as_percent_of_the_mean_size": 25.7, "mean_absolute_difference_in_changes_between_members_as_percent_of_their_mean_size": 58.3}, "HSE06-D3 against RPA+rSE": {"on_each_member's_sign": {"agree": 2, "disagree": 0}, "on_each_pair's_order": {"agree": 1, "disagree": 0}, "mean_difference": -0.115, "mean_absolute_difference_as_percent_of_the_mean_size": 31.1, "mean_absolute_difference_in_changes_between_members_as_percent_of_their_mean_size": 75.0}, "ωB97M-V against RPA+rSE": {"on_each_member's_sign": {"agree": 2, "disagree": 0}, "on_each_pair's_order": {"agree": 1, "disagree": 0}, "mean_difference": -0.05, "mean_absolute_difference_as_percent_of_the_mean_size": 13.5, "mean_absolute_difference_in_changes_between_members_as_percent_of_their_mean_size": 33.3}}}]}